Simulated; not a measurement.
{"formula": "LiPd3Al", "space_group": "Cmcm", "property": "orbital make-up of the electronic states", "method": {"name": "r²SCAN, with Löwdin's projections of the states", "program": "our DFT code", "known_error": "In our tests on 61 crystals, our DFT code and VASP agreed within 0.05 eV on a centre and 1 point on a share nine times in ten, but another choice of orbitals often changes a share by 10 to 60% of itself, and typically moves a centre by 0.1 eV, or by 0.3 for an early metal's d and 0.7 for a metal's p."}, "notes": ["Our DFT code projects the states on free atoms' orbitals, made orthogonal by Löwdin's method, and our own script averages over energy, so counts and shares are approximate.", "A shell's centre is the mean energy of the middle 80% of its filled states, over all its element's atoms, and its marks are the means around their 10% and 90% points. Its count includes its share of the bonds, so a formally empty shell has one too.", "Energies are from the Fermi level, and states are counted down to −12 eV, or −17 for Al 3p. A shell may have gaps between its marks, so its centre is a mean and needn't be a level. Weight in a distant band can pull a mark far out, and the centre too.", "Densities of states are of both spins, and are converged to about 5%, except beside narrow peaks and in dips. Those at the Fermi level are averaged over about 0.1 eV, so beside a steep edge they take in its tail.", "The rest of the states lies in shells that aren't named, such as most elements' outer s, or in no orbital, as between the atoms. Most metals' empty p shells aren't projected on, so their neighbours' counts and shares take in part of that weight."], "structure": {"cell": {"a": 4.111, "b": 16.123, "c": 4.118}, "sites": [["Li", "4c", 0, 0.1516, 0.25], ["Pd", "4c", 0, 0.5607, 0.25], ["Pd", "4c", 0, 0.7498, 0.25], ["Pd", "4c", 0, 0.9392, 0.25], ["Al", "4c", 0, 0.3481, 0.25]], "relaxed_in": "r²SCAN", "starting_structure": "a guess, made by putting other elements into another crystal's structure, and relaxing or resizing it with learned potentials"}, "values": {"filled_shells": {"Pd 4d": {"electrons_per_atom": 9.4, "centre_eV": -3.12, "lower_mark_eV": -4.8, "upper_mark_eV": -1.4}, "Al 3p": {"electrons_per_atom": 2.1, "centre_eV": -3.68, "lower_mark_eV": -5.5, "upper_mark_eV": -0.8}}, "states_at_the_fermi_level_per_eV_per_atom": 0.25, "mean_states_per_eV_per_atom_in_ranges_from_the_fermi_level": {"−1.5 to 0 eV": 0.59, "−0.3 to 0 eV": 0.25, "0 to 0.3 eV": 0.27, "0 to 1.5 eV": 0.3}, "shares_at_the_fermi_level_percent": {"Pd 4d": 42, "Al 3p": 28, "the rest": 30}, "states_at_the_fermi_level_per_eV_per_atom_of_its_element": {"Pd 4d": 0.18, "Al 3p": 0.35}}, "ground_state": {"method": "r²SCAN", "program": "our DFT code", "energy_above_hull_meV_per_atom": 0, "magnetic_order": "none"}, "notes_on_the_results": {"notes": ["Within 1.5 eV of the Fermi level the density of states, per eV and atom and averaged over about 0.1 eV, is highest (1.30) at −1.30 eV. Within 1.5 eV of the Fermi level it is lowest (0.24) at −0.10 eV."]}, "run_times": {"this_property": ["Our DFT code, r²SCAN single point with density of states (10 atoms, 9×9×9 k-mesh, 4,624-point k-mesh for the density of states): 24 s on 16 vCPUs (AMD EPYC)."]}}